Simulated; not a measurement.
{"formula": "La3InO3", "space_group": "C2/m", "property": "plasma frequency and Fermi velocity", "method": {"name": "r²SCAN", "program": "The DFT code and BoltzTraP2 26.3.1", "known_error": "In our tests on 28 metals, its plasma frequencies missed the measured ones by 13% in the median and were mostly too high, most of all in the magnets Fe and FeSn, at 1.7 and 2.6 times the measured."}, "notes": ["BoltzTraP2 interpolated the bands from 3946 irreducible k-points. The sums over the Fermi surface are at 300 K, without spin–orbit coupling. The plasma frequency is Drude's, unscreened. All electrons are taken to have one mean free path λ, which isn't calculated. Correlations that make electrons heavier are left out."], "caution": "Some of these results are doubtful; see the notes after them.", "structure": {"cell": {"a": 14.903, "b": 4.02, "c": 12.625, "beta": 122.76}, "sites": [["La", "4i", 0.1257, 0, 0.3953], ["La", "4i", 0.1254, 0, 0.9328], ["La", "4i", 0.3467, 0, 0.3012], ["In", "4i", 0.4038, 0, 0.852], ["O", "4i", 0.0617, 0, 0.6829], ["O", "4i", 0.3068, 0, 0.0979], ["O", "4i", 0.3264, 0, 0.4843]], "relaxed_in": "r²SCAN", "starting_structure": "a guess, made by putting other elements into another crystal's structure, and relaxing or resizing it with learned potentials"}, "values": {"plasma_frequency_eV": 2.0, "rms_fermi_velocity_1e5_m_per_s": 4.63, "resistivity_times_mean_free_path_1e-16_ohm_m2": 71.1, "lowest_plasma_frequency_eV": 0.35, "highest_plasma_frequency_eV": 3.39, "resistivity_times_mean_free_path_along_best_axis_1e-16_ohm_m2": 25.4, "resistivity_times_mean_free_path_along_worst_axis_1e-16_ohm_m2": 779}, "ground_state": {"method": "r²SCAN", "program": "dft", "energy_above_hull_meV_per_atom": 7, "magnetic_order": "none"}, "notes_on_the_results": {"notes": ["The plasma frequency is 3.39 eV along b, 0.62 at 3° from the normal to the ab plane and 0.35 at 3° from a, with a root mean square of 2.00.", "The resistivity times λ is 25.4 × 10⁻¹⁶ Ω m² along b, 663 at 8° from the normal to the ab plane and 779 at 8° from a, with a harmonic mean of 71.1.", "Its free electrons move almost only along one direction. Such a metal often opens a gap by a Peierls distortion, which needs a larger cell or less symmetry than the relaxation allows."]}, "run_times": {"this_property": ["r²SCAN single point with band energies, 10 runs (14 atoms, 144 k-points): from 14 s (bands at 69 k-points) to 92 s (bands at 1,973 k-points) on 16 vCPUs (AMD EPYC), summing to 6.8 min.", "BoltzTraP2, band interpolation and Boltzmann transport, 4 runs (14 atoms, 4 bands): from 3 s (69 irreducible k-points) to 7 s (1,326 irreducible k-points) on 4 vCPUs, summing to 16 s.", "BoltzTraP2, band interpolation and Boltzmann transport (14 atoms, 4 bands, 3,946 irreducible k-points): 34 s on 32 vCPUs (AMD EPYC).", "Together these used 2.1 vCPU-hours."]}}